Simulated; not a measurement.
{"formula": "RaMg2RuH8", "space_group": "P4_2/mmc", "property": "Bader charges", "method": {"name": "r²SCAN, with Bader's analysis of the density", "program": "our DFT code", "known_error": "In our tests on over 100 crystals, our DFT code's and VASP's mean charges of an element differed by 0.01 e in the median, and by about 0.3 e at most, in perchlorates, where our DFT code's match a calculation with all the electrons."}, "notes": ["Sites are numbered by element in the order of the structure's list, and are given only where an element's atoms differ by 0.05 e or more.", "A Bader charge is not an oxidation state: in a salt it's usually smaller, and in an alloy it also counts how the atoms share the space.", "Our own script averages the atoms' charges, and gives any maximum of the density on a bond between two like atoms of a non-metal or metalloid to those atoms.", "The values leave out spin–orbit coupling.", "The remaining notes are on the crystal's structure and ground state.", "Nearly all the compounds of Ra from which the hull is built are copies of like elements' compounds, so a missing competing phase is likelier than usual.", "The gap in r²SCAN is typically 20 to 30% too narrow, by our tests."], "values": {"mean_charges_e": {"Ra": 1.52, "Mg": 1.67, "Ru": -0.13, "H": -0.59}, "charges_of_unlike_sites_e": {"H1": -0.46, "H2": -0.82, "H3": -0.54}, "mean_basin_volumes_Å3": {"Ra": 28.6, "Mg": 6.0, "Ru": 18.3, "H": 9.8}}, "structure": {"cell": {"a": 5.02, "c": 10.868}, "sites": [["Ra", "2c", 0, 0.5, 0], ["Mg", "4i", 0, 0.5, 0.3589], ["Ru", "2e", 0, 0, 0.25], ["H", "4g", 0, 0, 0.0958], ["H", "4k", 0.2442, 0.5, 0.5], ["H", "8n", 0.24, 0.24, 0.25]], "relaxed_in": "r²SCAN", "starting_structure": "a guess, made by putting other elements into another crystal's structure, with its cell estimated from like compounds, by learned potentials and a fit to DFT's volumes"}, "ground_state": {"method": "r²SCAN", "program": "our DFT code", "energy_above_hull_meV_per_atom": 0, "magnetic_order": "none"}, "run_times": {"this_property": ["Our DFT code, r²SCAN single point with Bader charges (24 atoms, 144 k-points): 29 s on 4 vCPUs (Intel Xeon)."]}}